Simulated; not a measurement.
{"material": "amorphous Ge₃₆Sb₁₈Se₂₅.₃Te₂₀.₇", "family": "chalcogenide glasses", "design": {"Ge": 36, "As": 0, "Sb": 18, "Si": 0, "Ga": 0, "chalcogens": {"Se": 55, "Te": 45}}, "nominal_atomic_percent": {"Ge": 36, "Sb": 18, "Se": 25.3, "Te": 20.7}, "method": "One small cell of this glass, which a learned potential quenched from the melt. r²SCAN-D3 in the DFT code relaxed the atoms without spin, in a cell whose volume the potential had set, and HSE06 was run on the result. A gap lies between a cell's highest filled and lowest empty levels at Γ. The gap without tail states leaves about four orbitals per hundred atoms out of each band. The formation energy is from the elements' crystals, with no correction. The quench is many orders of magnitude faster than any real melt's, and the glass has no hydrogen or pores, so a deposited film may be denser or lighter. This composition may crystallise or unmix when it is really melted. In tests r²SCAN-D3 lowered the potential's resting cells by 20 to 75 meV/atom, so the potential's structures are approximate.", "check_against_measurements": "None of these values has been checked against measurements.", "atoms_in_the_cell": {"Ge": 28, "Sb": 14, "Se": 20, "Te": 16}, "shows_crystalline_order": false, "formation_energy_ev_per_atom": -0.036, "r2scan_gap_ev": 0.698, "r2scan_gap_without_tail_states_ev": 1.078, "hse06_gap_ev": 0.956, "hse06_gap_without_tail_states_ev": 1.404, "relaxation": {"converged": true, "steps": 18, "energy_change_ev": -2.341, "largest_force_left_ev_per_angstrom": 0.049}, "structure_from_the_learned_potential": {"cubic_cell_side_angstrom": 13.285, "positions_angstrom": {"Ge": [[11.621, 12.454, 1.23], [8.604, 9.539, 8.764], [2.384, 6.458, 4.36], [12.756, 7.054, 11.529], [1.639, 4.94, 0.272], [5.892, 6.025, 6.338], [8.95, 1.8, 8.248], [11.805, 4.884, 4.475], [13.103, 9.353, 10.396], [8.768, 4.173, 2.411], [1.619, 12.358, 9.635], [12.968, 13.264, 11.074], [10.176, 2.155, 2.712], [4.979, 3.476, 12.202], [0.498, 7.157, 7.673], [12.744, 7.519, 2.018], [6.171, 5.414, 0.034], [12.601, 5.742, 9.407], [2.893, 6.287, 1.978], [5.355, 6.036, 2.276], [9.832, 10.549, 1.177], [8.271, 8.503, 12.34], [6.538, 8.263, 2.734], [7.722, 4.398, 5.767], [0.11, 6.601, 5.282], [10.109, 11.56, 9.206], [3.514, 12.734, 4.574], [3.419, 8.558, 5.149]], "Sb": [[6.198, 8.529, 5.42], [3.089, 8.371, 0.236], [11.543, 2.497, 11.643], [12.74, 3.02, 2.751], [3.711, 0.167, 0.586], [2.405, 10.492, 3.589], [3.748, 4.518, 5.592], [5.695, 11.906, 10.791], [10.214, 5.528, 8.139], [10.513, 11.93, 5.047], [4.96, 3.898, 9.268], [12.233, 4.591, 0.404], [0.915, 11.687, 7.093], [7.059, 12.974, 3.204]], "Se": [[8.084, 10.821, 12.784], [8.507, 10.729, 3.231], [6.063, 6.199, 8.699], [6.06, 7.538, 12.191], [9.407, 7.879, 10.331], [3.593, 1.202, 2.948], [12.367, 9.135, 8.089], [12.454, 12.701, 3.486], [11.541, 11.137, 11.222], [5.735, 12.301, 5.357], [2.771, 2.866, 13.001], [2.136, 0.537, 6.168], [9.073, 0.916, 4.596], [2.055, 10.275, 10.689], [0.325, 0.107, 0.114], [2.689, 4.392, 7.956], [9.811, 0.779, 0.808], [9.659, 5.892, 3.862], [1.921, 6.468, 11.65], [8.509, 4.795, 0.132]], "Te": [[4.74, 10.349, 1.948], [9.204, 3.773, 10.133], [12.456, 8.843, 4.384], [0.567, 9.582, 0.712], [10.087, 7.954, 0.964], [11.281, 3.429, 6.552], [3.883, 0.407, 9.523], [11.742, 13.111, 7.635], [6.019, 9.938, 8.801], [6.2, 1.302, 13.114], [2.802, 8.471, 7.675], [0.238, 3.34, 9.874], [8.319, 13.256, 10.188], [9.032, 8.546, 6.405], [6.432, 2.379, 7.22], [6.342, 3.767, 3.417]]}}, "structure_relaxed_by_dft": {"cubic_cell_side_angstrom": 13.285, "positions_angstrom": {"Ge": [[11.631, 12.246, 1.565], [8.92, 9.757, 8.784], [2.224, 6.515, 4.17], [12.659, 7.059, 11.693], [1.715, 4.852, 0.183], [5.602, 5.919, 6.208], [8.575, 2.106, 8.154], [11.839, 4.676, 4.541], [13.181, 9.331, 10.617], [8.828, 4.141, 2.434], [1.688, 12.253, 9.635], [0.09, 0.026, 11.359], [10.18, 2.107, 2.686], [5.275, 3.607, 11.746], [0.38, 7.269, 7.6], [12.708, 7.432, 1.649], [6.333, 5.318, 13.247], [12.492, 5.903, 9.423], [2.918, 6.307, 1.806], [5.408, 5.927, 2.181], [9.75, 10.54, 1.438], [8.429, 8.436, 12.367], [6.555, 8.119, 2.799], [7.468, 4.245, 5.954], [13.247, 6.657, 5.161], [10.272, 11.79, 9.46], [3.655, 12.67, 4.489], [3.351, 8.513, 5.05]], "Sb": [[5.957, 8.425, 5.426], [3.114, 8.371, 0.04], [11.707, 2.259, 11.59], [12.756, 2.743, 2.908], [3.761, 13.182, 0.28], [2.401, 10.516, 3.559], [3.532, 4.464, 5.143], [6.156, 12.14, 10.926], [10.276, 5.535, 7.842], [9.754, 11.774, 5.504], [4.078, 3.989, 8.976], [12.391, 4.204, 0.473], [1.047, 11.517, 7.071], [7.145, 13.278, 3.124]], "Se": [[8.139, 10.739, 12.888], [8.222, 10.797, 3.319], [5.294, 6.201, 8.581], [6.247, 7.508, 12.145], [9.632, 8.041, 10.341], [3.521, 1.0, 2.73], [12.438, 9.366, 8.296], [11.881, 12.257, 4.016], [11.755, 11.287, 11.418], [5.941, 12.574, 5.282], [3.26, 3.109, 13.13], [2.574, 0.323, 6.389], [8.948, 1.276, 4.595], [2.146, 10.221, 10.756], [1.091, 0.07, 0.266], [2.038, 4.346, 7.182], [9.782, 0.62, 0.906], [9.719, 5.726, 3.98], [1.831, 6.397, 11.585], [8.72, 4.81, 0.155]], "Te": [[4.736, 10.081, 1.965], [8.968, 4.151, 9.884], [12.278, 8.729, 4.033], [0.636, 9.607, 0.675], [9.904, 7.891, 1.246], [11.578, 3.296, 6.715], [3.814, 0.404, 10.112], [11.631, 12.997, 7.602], [6.388, 10.278, 8.771], [6.272, 1.468, 13.037], [2.642, 8.709, 7.578], [0.145, 3.421, 9.774], [8.601, 0.364, 10.43], [9.627, 8.952, 6.382], [5.917, 2.401, 7.372], [6.405, 3.659, 3.374]]}}, "run_times": ["a learned potential's quench at 0.5 K/ps in LAMMPS, 4 melts to a run, 4 runs (399 to 400 atoms): 5,667 to 7,605 s each on 4 vCPUs (AMD EPYC).", "a learned potential's quench of 6 small cells in LAMMPS (78 atoms): 212 s on 4 vCPUs (AMD EPYC).", "r²SCAN-D3 relaxation, 6 runs (77 to 80 atoms): 72 to 411 s each on 16 vCPUs (AMD EPYC, Intel Xeon).", "r²SCAN-D3 single point, 6 runs (77 to 80 atoms): 8 to 24 s each on 16 vCPUs (AMD EPYC, Intel Xeon).", "HSE06 single point, 6 runs (77 to 80 atoms): 36 to 63 s each on 16 vCPUs (AMD EPYC, Intel Xeon)."]}